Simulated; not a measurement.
{"title": "Ordered monolayers of R–CH=CH₂ (R = 1H,1H,2H,2H-perfluorohexyl) on Si(111), with one H on each top Si atom", "method": "Plane-wave PAW DFT in VASP 6.6.1, at 0 K with no vibrations. rev-vdW-DF2 relaxed the structures, and r²SCAN+rVV10, optB88-vdW and BEEF-vdW are single points on those. The three vdW-DFs use VASP's recommended PAW datasets at 500 eV, and r²SCAN+rVV10 harder ones at 600 eV. The single points have real-space projectors, a dipole correction and on a metal a finer mesh of k-points than the relaxations. Smearing is Gaussian, of 0.15 eV on a metal and otherwise 0.03, and energies are extrapolated to none. At each density, rigid molecules with extended chains were packed from random starts, the learned potential PET-MAD-S with D3 relaxed and varied the best of those, and DFT relaxed the lowest few. The free molecule is the lowest of up to four conformers, with its chain extended.", "known_errors": "This kind of calculation missed our marks against measured monolayers, each of which was compared at its measured density, or else at the one with the lowest energy per molecule. For 33 layers the change of work function was off by 0.5 to 0.6 eV (69 to 87%, by the functional), mostly too negative, which is about as poor as guessing one value. Only 8 of those were measured from a clean face, and there rev-vdW-DF2 was off by 0.4 eV (56%). The tilts of 22 were off by 23° (109%), mostly too large. The thicknesses of 13 were off by 18%, and the densities of 18 by 19%, both mostly too small. The energies are unchecked. A second, harder search of 55 random layers found a packing over 0.1 eV lower for 3 of them, by up to 0.3 eV (16%). It moved their changes of work function, which depend strongly on the packing, by about 0.14 eV (12%) on average, and by up to 1.6 eV. Finer k-points moved 16 layers' energies by at most 0.02 eV (0.3% on average). The layer is a perfect crystal with at most three molecules in its cell, on a flat face. So small a cell can space the heads unevenly, which overstates a layer's crowding. A real layer has disordered chains, domains and pinholes, and may rebuild the face, as thiolates do on Cu, Ag and Au by binding adatoms. The search started from the stated form of the head, with acidic protons free to move, so another form may be lower. No barrier to forming the layer, or to its falling apart, was calculated. The energies leave out the entropy that a gas loses on binding, and any solvent, so they don't by themselves say which density forms. ", "face": {"name": "Si(111), with one H on each top Si atom", "made": "The slab was cut from the bulk crystal, with 3 bilayers and an H-capped back. The lowest bilayer and its H are held. It keeps the lattice constants of r²SCAN+rVV10, and was relaxed again in each layer's own cell."}, "molecule": {"formula": "C₈H₇F₉", "smiles": "C=CCCC(F)(F)C(F)(F)C(F)(F)C(F)(F)F", "R": "1H,1H,2H,2H-perfluorohexyl"}, "equation": "Si–H* + R–CH=CH₂ → Si–CH₂CH₂R*", "notation": "* marks what is on the face, and a negative energy is downhill from the clean face and the gas. A tilt is from the face's normal, and the thickness runs from the clean face's highest atom to each molecule's highest, both other than H, and is averaged over the cell's molecules. The change of work function is that of the vacuum level over the face, against that under the slab. It leaves out band bending.", "layers": [{"molecules_per_nm²": 3.13, "area_per_molecule_Å²": 32.0, "molecules_in_the_cell": 2, "k_points": "2×3", "energy_of_the_equation_per_molecule_eV": {"rev-vdW-DF2": -1.82, "r²SCAN+rVV10": -1.97, "optB88-vdW": -2.1, "BEEF-vdW": -1.67}, "energy_per_area_in_rev-vdW-DF2_eV_per_nm²": -5.7, "change_of_work_function_eV": {"rev-vdW-DF2": 0.33, "r²SCAN+rVV10": 0.34, "optB88-vdW": 0.33, "BEEF-vdW": 0.33}, "tilt_of_each_tail_degrees": [45, 48], "thickness_Å": 9.2, "gauche_bonds_within_the_cell's_tails": 0, "each_molecule's_bonds_to_the_face_Å": ["C–Si 1.92", "C–Si 1.91"], "packings_relaxed_with_the_potential": 80, "DFT's_other_packings_above_it_eV_per_molecule": [0.02, 0.04]}, {"molecules_per_nm²": 2.61, "area_per_molecule_Å²": 38.4, "molecules_in_the_cell": 1, "k_points": "3×3", "energy_of_the_equation_per_molecule_eV": {"rev-vdW-DF2": -1.82, "r²SCAN+rVV10": -1.93, "optB88-vdW": -2.07, "BEEF-vdW": -1.66}, "energy_per_area_in_rev-vdW-DF2_eV_per_nm²": -4.8, "change_of_work_function_eV": {"rev-vdW-DF2": 0.0, "r²SCAN+rVV10": 0.02, "optB88-vdW": 0.0, "BEEF-vdW": 0.01}, "tilt_of_each_tail_degrees": [52], "thickness_Å": 8.7, "gauche_bonds_within_the_cell's_tails": 0, "each_molecule's_bonds_to_the_face_Å": ["C–Si 1.92"], "packings_relaxed_with_the_potential": 56, "DFT's_other_packings_above_it_eV_per_molecule": [0.0, 0.0]}, {"molecules_per_nm²": 2.23, "area_per_molecule_Å²": 44.8, "molecules_in_the_cell": 2, "k_points": "1×3", "energy_of_the_equation_per_molecule_eV": {"rev-vdW-DF2": -1.84, "r²SCAN+rVV10": -1.95, "optB88-vdW": -2.06, "BEEF-vdW": -1.7}, "energy_per_area_in_rev-vdW-DF2_eV_per_nm²": -4.1, "change_of_work_function_eV": {"rev-vdW-DF2": -0.16, "r²SCAN+rVV10": -0.15, "optB88-vdW": -0.16, "BEEF-vdW": -0.16}, "tilt_of_each_tail_degrees": [67, 61], "thickness_Å": 8.1, "gauche_bonds_within_the_cell's_tails": 0, "each_molecule's_bonds_to_the_face_Å": ["C–Si 1.92", "C–Si 1.92"], "packings_relaxed_with_the_potential": 80, "DFT's_other_packings_above_it_eV_per_molecule": [0.0, 0.05]}], "between_the_densities": {"molecules_per_nm²_with_the_lowest_energy_per_molecule": {"rev-vdW-DF2": 2.23, "r²SCAN+rVV10": 3.13, "optB88-vdW": 3.13, "BEEF-vdW": 2.23}, "one_density_is_within_0.05_eV_of_the_lowest_in_every_method": true, "energy_of_each_added_molecule_eV": {"from 2.23 to 2.61 per nm²": {"rev-vdW-DF2": -1.7, "r²SCAN+rVV10": -1.9, "optB88-vdW": -2.1, "BEEF-vdW": -1.4}, "from 2.61 to 3.13 per nm²": {"rev-vdW-DF2": -1.8, "r²SCAN+rVV10": -2.1, "optB88-vdW": -2.3, "BEEF-vdW": -1.7}}, "note": "An added molecule's energy is a small difference between two layers, which magnifies their errors several times."}, "structure_of_one_layer": {"molecules_per_nm²": 2.61, "cell_Å": [[-5.766, 3.329, 0.0], [-5.766, -3.329, 0.0], [0.0, 0.0, 42.0]], "atoms_Å": ["Si -5.77 1.11 2.50 held", "H -5.77 1.11 1.00 held", "Si -7.69 0.00 3.28 held", "Si -3.85 -0.01 5.64", "Si -5.78 -1.12 6.47", "Si -1.90 -1.09 8.78", "Si -3.81 -2.23 9.50", "H -9.48 1.06 11.00", "Si -1.92 1.11 2.50 held", "H -1.92 1.11 1.00 held", "Si -3.84 0.00 3.28 held", "Si -0.00 0.01 5.63", "Si -7.68 2.23 6.43", "Si -3.82 2.20 8.74", "Si -5.75 1.12 9.54", "H -5.74 1.14 11.05", "Si -3.84 -2.22 2.50 held", "H -3.84 -2.22 1.00 held", "Si 0.00 0.00 3.28 held", "Si -7.68 0.00 5.64", "Si -3.84 2.22 6.40", "Si -5.78 -1.13 8.84", "Si -1.95 1.10 9.64", "C -8.13 -2.20 11.52", "C -7.31 -3.01 12.54", "C -6.00 -2.32 12.94", "C -5.26 -3.14 14.00", "C -3.95 -2.50 14.41", "F -4.16 -1.21 14.87", "F -3.09 -2.41 13.33", "C -3.20 -3.28 15.53", "F -3.99 -3.31 16.65", "F -3.03 -4.58 15.10", "C -1.80 -2.74 15.95", "F -0.95 -2.79 14.87", "F -1.91 -1.43 16.33", "C -1.09 -3.50 17.11", "F -0.94 -4.81 16.81", "F 0.14 -2.96 17.29", "F -1.78 -3.39 18.26", "H -9.17 -2.57 11.54", "H -8.18 -1.14 11.83", "H -7.10 -4.02 12.15", "H -7.92 -3.16 13.44", "H -6.23 -1.32 13.33", "H -5.36 -2.19 12.05", "H -5.88 -3.26 14.90", "H -5.03 -4.15 13.62"]}, "run_times": ["rev-vdW-DF2 relaxation of a molecule in VASP, with the learned potential PET-MAD-S choosing the steps, 2 runs (24 atoms): 539 to 741 s each on 32 vCPUs (AMD EPYC).", "single points of a molecule in VASP, in rev-vdW-DF2, optB88-vdW, BEEF-vdW (24 atoms): 1,073 s on 32 vCPUs (AMD EPYC).", "single points of a molecule in VASP, in r²SCAN+rVV10 (24 atoms): 331 s on 32 vCPUs (AMD EPYC).", "search over packings with the learned potential PET-MAD-S and D3, 2 runs (88 to 104 atoms): 530 to 783 s each on 32 vCPUs (AMD EPYC).", "rev-vdW-DF2 relaxation in VASP, with the learned potential PET-MAD-S choosing the steps, 9 runs (56 to 104 atoms): 323 to 1,115 s each on 32 vCPUs (AMD EPYC).", "rev-vdW-DF2 relaxation in VASP, with the learned potential PET-MAD-S choosing the steps, 7 runs (24 to 48 atoms): 240 to 557 s each on 16 vCPUs (AMD EPYC, Intel Xeon).", "single points in VASP, in rev-vdW-DF2, optB88-vdW, BEEF-vdW, 3 runs (56 to 104 atoms): 465 to 949 s each on 32 vCPUs (AMD EPYC).", "single points in VASP, in r²SCAN+rVV10, 6 runs (24 to 104 atoms): 188 to 938 s each on 32 vCPUs (AMD EPYC, Intel Xeon).", "single points in VASP, in rev-vdW-DF2, with spin, 2 runs (88 to 104 atoms): 342 to 548 s each on 32 vCPUs (AMD EPYC, Intel Xeon).", "single points in VASP, in rev-vdW-DF2, optB88-vdW, BEEF-vdW, 3 runs (24 to 48 atoms): 279 to 543 s each on 16 vCPUs (AMD EPYC).", "search over packings with the learned potential PET-MAD-S and D3 (48 atoms): 277 s on 16 vCPUs (AMD EPYC).", "single points in VASP, in rev-vdW-DF2, with spin (48 atoms): 396 s on 16 vCPUs (AMD EPYC)."]}